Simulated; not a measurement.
{"title": "A surface atom hands back one end group and leaves with two (the surface: Si(100)-(2×1), with one Cl on each dimer atom; the site: 1; the atom's end groups: Cl₃; the atom's bonds to the solid: 1; the earlier steps: 2 × Cl₂; the reacting element: C; the group that moves: Cl)", "sort": "a surface atom hands back one end group and leaves with two", "series": [{"series": "A surface atom hands back one end group and leaves with two (the surface: Si(100)-(2×1), with one Cl on each dimer atom; the site: 1; the atom's end groups: Cl₃; the atom's bonds to the solid: 1; the earlier steps: 2 × Cl₂; the group that moves: Cl)", "what_changes": "the reacting element", "here": "C"}, {"series": "A surface atom hands back one end group and leaves with two (the surface: Si(100)-(2×1), with one X on each dimer atom; the site: 1; the atom's end groups: X₃; the atom's bonds to the solid: 1; the earlier steps: 2 × X₂; the reacting element: C; the group that moves: X)", "what_changes": "the halogen X", "here": "Cl"}], "method": "The structures were to be converged with r²SCAN+rVV10 on a slab, in VASP 6.6.1, after any search for them with a learned potential.", "no_result": "The potential found no product of an earlier step that holds together. ", "run_times": ["r²SCAN+rVV10 relaxation in VASP, with the learned potential PET-MAD choosing the steps, 2 runs (80 atoms): 346 to 830 s each on 16 vCPUs (AMD EPYC, Intel Xeon).", "r²SCAN+rVV10 single point in VASP, after a rough start in RPBE, 3 runs (80 to 82 atoms): 306 to 462 s each on 32 vCPUs (AMD EPYC).", "search for the lowest product with the learned potential PET-MAD and D3(BJ), 2 runs (82 to 84 atoms): 188 to 259 s each on 16 vCPUs (AMD EPYC).", "r²SCAN+rVV10 relaxation of a molecule in VASP, with the learned potential PET-MAD choosing the steps (2 atoms): 92 s on 8 vCPUs (AMD EPYC).", "r²SCAN+rVV10 single point of a molecule in VASP, after a rough start in RPBE (2 atoms): 130 s on 8 vCPUs (AMD EPYC).", "r²SCAN+rVV10 relaxation in VASP, with the learned potential PET-MAD choosing the steps (82 atoms): 475 s on 32 vCPUs (AMD EPYC)."]}